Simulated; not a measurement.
{"reaction": "Ru(CH3)Cp(CO)2 + N2H4 → Ru(NH2NH)(CH3)(CO)2 + CpH", "what": "Protolysis in the gas: the NH2NH of N2H4 takes the place of Cp on Ru, and that leaves with its H.", "abbreviations": {"CpH": "cyclopentadiene, C5H6", "Cp": "cyclopentadienyl, C5H5"}, "about": "One reaction of two uncharged molecules in the gas. The first is a precursor for atomic layer or chemical vapour deposition, a fragment of one or the product of its earlier exchanges, and the other a co-reactant, etchant, by-product or radical that it may meet. Such reactions run where doses overlap, and are only analogues of those on a surface. The reaction was listed by rule, so the same pair may react faster in another way, and its molecules may never have been made. Each is taken as a monomer, though some, such as BH3 and many of Al's, dimerise. Formulas show which atoms are joined, and no multiple bonds.", "method": {"program": "PySCF 2.15.1, in Gaussian basis sets with density fitting. Elements beyond Kr have scalar-relativistic core potentials, and lighter ones no relativity.", "search": "The learned potential OrbMol-v2 searched each molecule's shapes, conformers and spins. It sought the path from random guesses with the bonds half made, and by drawing the free molecules together, and followed each saddle down on both sides. Isomers of one complex are taken to interconvert freely.", "structures": "The lowest few forms of each molecule and the lowest path's saddles were relaxed in ωB97X-D3(BJ), in def2-TZVP with def2-SVP on C and H. So were that path's intermediates, and the reactants' complex and the deepest one where the potential binds them by over 34 kJ/mol, in one whole spin. That functional also gave the harmonic vibrations (by finite differences), the dipoles, the Mayer bond orders and the Hirshfeld charges, whose free atoms are spherical, spin-restricted Hartree–Fock ones.", "energies": "Single points on those structures in def2-TZVPD, with no counterpoise correction. ωB97M-V is the main method, and each molecule has the spin that is lowest in it. Open shells are unrestricted, and so is a singlet saddle, pair's complex or molecule with a partly filled d shell, where ωB97X-D3(BJ) finds that lower. Those states were tested for stability only in that functional, from which the others start. The d⁰ molecules of Cr, Ru and Os were tested too, unless a doubt says otherwise, but are taken as open shells only where all four functionals prefer that by 8 kJ/mol or more, since exact exchange favours it. Other singlet molecules are restricted and untested. r²SCAN has no exact exchange, and usually puts barriers too low. Spin–orbit coupling is left out, but for the levels of free O, OH and halogen atoms, which are from separate first-order PBE0 runs in our DFT code.", "thermal_terms": "Ideal gases at 1 bar, of rigid rotors with unscaled harmonic vibrations, each in one conformer. The entropy of modes under about 100 cm⁻¹ is damped by Grimme's formula. All the methods share these terms.", "rates": "Transition-state theory from the free reactants over each saddle, with Eckart's tunnelling. That is in series with their meeting, as hard spheres 5 Å across, and with the products' parting, by detailed balance with such a meeting (or for a single product, with its falling apart at kT/h). They're forward rates, in the limit of high pressure, with any complex in a steady state. An error of 10 kJ/mol changes one eightfold at 300 °C. The shared entropies' error can be tenfold too, and isn't in the spread."}, "known_errors": ["Against measurements on small molecules, ωB97M-V missed three of our five marks. Its reaction enthalpies are off by 7 kJ/mol on average (8%) in 27 cases with no transition metal, which passed, and by 20 (24%) in 14 with one, which missed. Its 16 rates of abstraction are off threefold on average, which passed. Its 12 other rates are off twentyfold, and their changes between like cases by 106%, which missed. The worst are its only two of transition metals: Ti(NMe2)4 with NH3 is ten million times too slow, for no known reason, and Fe(CO)4 with H2, which changes spin, 20,000 times too fast. Its 20 activation energies are off by 7 kJ/mol (42%), which missed. In that order CCSD(T), which lacks that Ti case, is off by 6%, 16%, elevenfold, eightfold and 21%. Four more cases have no calculated rate. Nearly all the rates are of silanes and germanes, and none is of Mo, W, Ru, Rh or Ir, nor of an exchange between centres, a silylation, an addition to an oxo or a transfer of O.", "In 47 random cases with a rate, most of them small, a separate search from other random starts gave one over ten times higher in 1 (2%), by 300,000 times, and over ten times lower in 2.", "DFT refines only the potential's lowest saddle for a stage, unless that fails. "], "molecules": {"Ru(CH3)Cp(CO)2": {"spin": "singlet", "reacting_bonds": ["Ru–C 2.25 Å, order 0.38; summed over that group's 5 donor atoms, 1.84"], "charges_e": ["Ru +0.33"], "dipole_D": 3.07, "symmetry_number": 1}, "N2H4": {"spin": "singlet", "reacting_bonds": ["H–N 1.02 Å, order 0.99"], "dipole_D": 2.04, "symmetry_number": 2}, "Ru(NH2NH)(CH3)(CO)2": {"spin": "singlet", "reacting_bonds": ["Ru–N 1.99 Å, order 0.72; summed over that group's 2 donor atoms, 1.11"], "charges_e": ["Ru +0.35"], "dipole_D": 4.0, "symmetry_number": 1}, "CpH": {"spin": "singlet", "reacting_bonds": ["H–C 1.11 Å, order 0.92"], "dipole_D": 0.49, "symmetry_number": 2}}, "reaction_enthalpy_at_298_K_kJ_mol": {"ωB97M-V": 147.7, "PW6B95-D3(BJ)": 140.8, "PBE0-D3(BJ)": 137.0, "r²SCAN-D4": 121.7, "range": "26.0 kJ/mol, 19% of their mean size", "signs": "agree"}, "of_which_zero_point_kJ_mol": -4.1, "reaction_entropy_at_298_K_J_mol_K": 20.8, "ωB97M-V_reaction_free_energy_at_1_bar_kJ_mol": {"100 °C": 139.8, "200 °C": 137.4, "300 °C": 135.0, "400 °C": 132.6}, "paths": [{"whole_spin": "singlet", "tries": 272, "path": "The lowest found. A lower one may exist.", "stages": [{"saddle_between": "the reactants' complex and the products' complex, by descents on the potential, whose saddle is like this one", "imaginary_mode_cm-1": "1365i", "enthalpy_over_the_free_reactants_at_298_K_kJ_mol": {"ωB97M-V": 106.7, "PW6B95-D3(BJ)": 104.5, "PBE0-D3(BJ)": 85.0, "r²SCAN-D4": 63.6, "range": "43.1 kJ/mol, 48% of their mean size", "signs": "agree"}, "of_which_zero_point_kJ_mol": -8.6, "entropy_at_298_K_J_mol_K": -176.0, "parting": ["Ru–C 2.56 Å, order 0.29; summed over that group's 5 donor atoms, 0.56", "H–N 1.36 Å, order 0.32"], "forming": ["Ru–N 2.06 Å, order 0.52; summed over that group's 2 donor atoms, 0.93", "H–C 1.35 Å, order 0.56"], "charge_on_the_first_reactants_atoms_e": -0.17, "structure_Å": "Ru 0.00 0.00 0.00; C -0.43 0.70 -1.93; H 0.30 1.46 -2.23; H -1.44 1.15 -1.96; H -0.41 -0.08 -2.71; C -0.70 0.71 3.24; H -1.53 0.85 3.94; C -0.43 -0.57 2.62; H -1.17 -1.37 2.47; C 0.93 -0.64 2.29; H 1.45 -1.54 1.95; C 1.57 0.54 2.84; H 2.64 0.75 2.77; C 0.62 1.32 3.44; H 0.79 2.28 3.95; C 1.54 -0.84 -0.69; O 2.48 -1.30 -1.13; C -1.03 -1.51 -0.33; O -1.70 -2.42 -0.56; N -1.09 1.57 0.76; H -1.78 2.10 0.23; H -1.11 1.31 2.10; N 0.23 2.03 0.50; H 0.30 2.74 -0.22; H 0.70 2.28 1.37"}], "lowest_complexes_found": [{"what": "the products' complex", "enthalpy_over_the_free_reactants_at_298_K_kJ_mol": {"ωB97M-V": 68.5, "PW6B95-D3(BJ)": 71.2, "PBE0-D3(BJ)": 64.0, "r²SCAN-D4": 44.7, "range": "26.5 kJ/mol, 43% of their mean size", "signs": "agree"}, "entropy_at_298_K_J_mol_K": -167.1, "parting": ["Ru–C 2.46 Å, order 0.32; summed over that group's 5 donor atoms, 0.68", "H–N 2.54 Å, order 0.00"], "forming": ["Ru–N 2.05 Å, order 0.70; summed over that group's 2 donor atoms, 1.16", "H–C 1.10 Å, order 0.90"], "charge_on_the_first_reactants_atoms_e": 0.0}]}], "rates": {"°C": [100, 200, 300, 400], "log10_rate_constant_cm3_per_molecule_and_s": {"ωB97M-V": [-30.6, -27.3, -25.1, -23.6], "PW6B95-D3(BJ)": [-30.3, -27.1, -24.9, -23.4], "PBE0-D3(BJ)": [-27.9, -24.9, -23.1, -21.9], "r²SCAN-D4": [-25.5, -22.6, -21.2, -20.2], "range": [5.1, 4.7, 3.9, 3.4]}, "ωB97M-V_log10_chance_per_collision": [-21.2, -18.0, -15.8, -14.3], "ωB97M-V_limited_at_300_°C_by": "a saddle", "ωB97M-V_tunnelling_factor_at_the_highest_saddle": [1.0, 1.0, 1.0, 1.0]}, "run_times": ["search over shapes, conformers and spins, with the learned potential OrbMol-v2, 4 runs (6 to 19 atoms): 16 to 166 s each on 4 vCPUs (AMD EPYC).", "ωB97X-D3(BJ) relaxations and vibrations, and single points in four functionals, in PySCF, 2 runs (14 to 19 atoms): 1,227 to 2,860 s each on 8 vCPUs (AMD EPYC).", "ωB97X-D3(BJ) relaxations and vibrations, and single points in four functionals, in PySCF, 2 runs (6 to 11 atoms): 35 to 154 s each on 4 vCPUs (AMD EPYC).", "search for a reaction's path, with the learned potential OrbMol-v2, 3 runs (25 atoms): 1,141 to 1,853 s each on 16 vCPUs (AMD EPYC).", "ωB97X-D3(BJ) saddle search and vibrations, and single points in four functionals, in PySCF (25 atoms): 2,863 s on 16 vCPUs (Intel Xeon).", "ωB97X-D3(BJ) relaxation of a complex, its vibrations, and single points in four functionals, in PySCF (25 atoms): 3,318 s on 16 vCPUs (AMD EPYC)."]}